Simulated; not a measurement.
{"formula": "AgRuF5", "space_group": "C2/c", "property": "magnetic ordering temperature, exchange couplings and magnons", "method": {"name": "r²SCAN fit to collinear orders' energies, with a classical Monte Carlo", "program": "The DFT code and UppASD 6.0.2", "known_error": "On insulators in our tests, it came within a quarter of the measured ordering temperature for 8 of 17, and was mostly too high."}, "notes": ["These values belong to the calculated collinear order, which may well not be the real one, and another order would have others.", "The couplings are from the energies of collinear orders, with the relaxed crystal held. 19 runs were made, in cells of up to 28 atoms. The k-meshes have 40 to 80 points.", "The model leaves out anisotropy, which can hold a collinear order against a small gain.", "The Curie–Weiss temperature is much rougher than an ordering temperature, and can have the wrong sign where couplings compete.", "A coupling's neighbours are the number of such pairs that an atom of its first site has, on average.", "With the same couplings, quantum spins S would have mean-field and Curie–Weiss temperatures (S + 1)/S times as large as these classical ones.", "The remaining notes are on the crystal's structure and ground state.", "r²SCAN can choose the wrong magnetic order, or give one to a crystal that really has none."], "caution": "Some of these results are doubtful; see the notes after them.", "values": {"neel_temperature_K": 20, "mean_field_temperature_K": 93, "curie_weiss_temperature_K": -98, "model_keeps_the_order": false, "magnon_bandwidth_meV": null, "mean_spins_with_what_they_induce_μB": {"Ru": 2.0}, "chief_couplings": [{"pair": "Ru–Ru", "distance_Å": 3.59, "neighbours": 2, "spins": "opposed", "J_meV": -11.8}, {"pair": "Ru–Ru", "distance_Å": 5.95, "neighbours": 4, "spins": "half opposed", "J_meV": 0.08}, {"pair": "Ru–Ru", "distance_Å": 6.21, "neighbours": 2, "spins": "opposed", "J_meV": -0.42}, {"pair": "Ru–Ru", "distance_Å": 6.75, "neighbours": 2, "spins": "half opposed", "J_meV": -0.21}, {"pair": "Ru–Ru", "distance_Å": 6.75, "neighbours": 2, "spins": "half opposed", "J_meV": 0.0}, {"pair": "Ru–Ru", "distance_Å": 6.79, "neighbours": 2, "spins": "parallel", "J_meV": -0.02}, {"pair": "Ru–Ru", "distance_Å": 7.14, "neighbours": 2, "spins": "half opposed", "J_meV": -0.11}, {"pair": "Ru–Ru", "distance_Å": 7.14, "neighbours": 2, "spins": "half opposed", "J_meV": -0.01}, {"pair": "Ru–Ru", "distance_Å": 7.18, "neighbours": 2, "spins": "parallel", "J_meV": -0.26}]}, "structure": {"cell": {"a": 8.91, "b": 10.148, "c": 6.214, "beta": 126.91}, "sites": [["Ag", "4e", 0, 0.1121, 0.25], ["Ru", "4c", 0.25, 0.25, 0], ["F", "4e", 0, 0.6672, 0.25], ["F", "8f", 0.1433, 0.0895, 0.0247], ["F", "8f", 0.256, 0.3084, 0.2925]], "relaxed_in": "r²SCAN", "starting_structure": "a guess, made by putting other elements into another crystal's structure, and relaxing or resizing it with learned potentials"}, "ground_state": {"method": "r²SCAN", "program": "dft", "energy_above_hull_meV_per_atom": 0, "magnetic_order": "antiferromagnetic"}, "notes_on_the_results": {"notes": ["They are fitted to E = −Σ J e·e over pairs of unit vectors, so a positive J favours parallel spins. There are 9 couplings, out to 7.2 Å, which take in those of longer bonds. The fit misses the energies by 0.00 meV per spin, where those energies span 25 meV per spin.", "All of one atom's couplings add up to: Ru +23.8 meV. In such a sum each counts as positive where it favours this order. In the model, parallel spins lie 25 meV per spin above this order, with the structure held.", "Cooled in UppASD, the model ends in a spiral or canted state, 0.07 meV per spin below this order. That gain is 0.6% of the cooled state's energy. In that state the Ru–Ru pairs at 5.95 Å that are opposed in this order have a mean cosine of +0.31, and the Ru–Ru pairs at 6.75 Å that are parallel in this order have a mean cosine of −0.31.", "In a classical Monte Carlo (UppASD) the cooled state orders at 20 K, against 93 K in mean field. That state isn't the collinear order that was calculated, but is nearly level with it and has no net moment either, so its temperatures are taken for the crystal's. In one direction its order has next to no stiffness, since its layers or chains are hardly coupled or since couplings cancel, and a lone layer or chain of such spins never quite orders. So the Monte Carlo's figure is only an estimate: the temperature at which the order spreads across the finite sample that was simulated, or across one of its layers. Whether and where the real crystal orders would depend on its anisotropy and on quantum fluctuations, which are left out.", "The remaining notes are on the crystal's structure and ground state.", "An estimate puts this formula's other structure higher. It rests on a stored DFT result in the DFT code's r²SCAN+rVV10, shifted by a fit to the scale of the DFT code's r²SCAN. Only the shift depends on a structure that a learned potential relaxed.", "Without a U, the gap in r²SCAN of a compound with moments on an open d shell can be several times too narrow.", "The ground state leaves out spin–orbit coupling, which is strong on Ru, and can change or remove the moments, and with them the order and any gap."]}, "run_times": {"this_property": ["r²SCAN single point, 18 runs (spin-polarised): from 14 s (28 atoms, 45 k-points) to 44 s (28 atoms, 48 k-points) on 16 vCPUs (AMD EPYC), summing to 7.7 min.", "r²SCAN single point (14 atoms, 80 k-points, spin-polarised): 24 s on 4 vCPUs (AMD EPYC).", "UppASD, classical Heisenberg Monte Carlo temperature scan with the model's ground state (4 spins and 40 couplings per cell, supercells of some thousands of spins): 43 s on 16 vCPUs (AMD EPYC).", "Together these used 2.3 vCPU-hours."]}}